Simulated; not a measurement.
{"material": "F-43m LiZnN(110) on F-43m ScNiBi(110)", "family": "junctions of semiconductors and insulators", "design": {"substrate": "ScNiBi", "film": "LiZnN", "fit": 1}, "method": "One abrupt interface between two stoichiometric slabs in vacuum, at 0 K, with the film strained to the substrate. Indices are on the axes of each space group's standard setting. Each crystal was relaxed beforehand in r²SCAN+rVV10 in VASP. The learned potential PET-MAD ranked its faces and endings, and with D3 chose the arrangement, and but for magnetic metals and some other magnets set the film's thinning and inner displacements and each slab's far face, which DFT holds as they are. r²SCAN+rVV10 in our DFT code (PAW, 480 eV, dipole correction) relaxed up to 6 Å on each side of the interface, and the same atoms of each slab alone, for up to three pairs of endings. The values are those of the pair with the highest work of separation less the cost of its two cuts, which is the potential's less what the bare slabs gain in DFT. Band edges are those of the unstrained bulk crystals in HSE06, plus any spin–orbit shift from r²SCAN in VASP, lined up by the atoms' potentials in each slab's middle, and followed to the interface along any field there.", "check_against_measurements": {"summary": "The valence offsets were compared with published measurements on 103 pairs, whatever face was measured, and the conduction offsets on 40, many of them derived from measured gaps. They were 0.91 and 0.93 eV off (root mean square). Half of the valence offsets were within 0.38 eV, but 19 missed by over 1 eV, and the worst by 3.9 eV. Sorted afterwards, those with a face that is said to be made neutral by a partly filled plane, or with a warning of a field, did no better than predicting no change, and those with a gap of over 6 eV were about 1.2 eV off. The work and the dipole are unchecked. About a fifth of the library was added after this comparison: most of its magnets, ordered alloys and semimetals, every crystal of over 24 atoms, and those with Pr, Nd or a noble gas.", "properties": {"valence offset": {"bar": "missed, with a mean error in a change of 0.92 eV, against a bar of 0.35 and 1.76 for predicting no change", "least_change_taken_as_resolved": "0.95 eV"}, "conduction offset": {"bar": "missed, with a mean error in a change of 0.70 eV, against a bar of 0.35 and 1.42 for predicting no change", "least_change_taken_as_resolved": "0.95 eV"}}}, "known_limit": "Our DFT code often warns that a k-mesh, which is shifted off Γ, lacks the crystal's symmetry. For 107 bulk crystals with that warning, the HSE06 gaps were within 0.1 eV of VASP's. Its effect on the slabs is untested.", "warnings": ["Spin–orbit coupling may close or invert ScNiBi's gap, which these edges don't allow for, so they may be out by a few tenths of an eV.", "Nothing tests how far the two crystals would react in time, or whether this interface could be grown. Other faces, endings or oxygen contents can give very different values."], "caution": "Some of these results are doubtful; see the notes after them.", "substrate": {"formula": "ScNiBi", "space_group": "F-43m", "lattice_lengths_A": [6.195, 6.195, 6.195], "face": "(110)", "cells_in_the_ending": 1, "outer_planes_before_relaxing": "ScNiBi, ScNiBi at 2.2 Å", "on_the_relaxed_bare_face": "each element's outermost atom lies at a depth of 0.0 Å for Bi, 0.4 Å for Sc and 0.4 Å for Ni", "hse06_gap_eV": 0.2, "r2scan_rvv10_gap_without_spin_orbit_coupling_eV": 0.26, "spin_orbit_coupling_included": true, "bare_ionisation_energy_eV": 3.84, "bare_electron_affinity_eV": 3.63}, "film": {"formula": "LiZnN", "space_group": "F-43m", "lattice_lengths_A": [4.86, 4.86, 4.86], "face": "(110)", "cells_in_the_ending": 1, "outer_planes_before_relaxing": "LiZnN, LiZnN at 1.7 Å", "on_the_relaxed_bare_face": "each element's outermost atom lies at a depth of 0.0 Å for Li, 0.3 Å for N and 0.5 Å for Zn", "note": "The lattice lengths are the unstrained crystal's, and the bare levels the strained film's.", "hse06_gap_eV": 1.9, "r2scan_rvv10_gap_without_spin_orbit_coupling_eV": 1.03, "spin_orbit_coupling_included": true, "bare_ionisation_energy_eV": 4.69, "bare_electron_affinity_eV": 2.79}, "fit": "3 cells of LiZnN(110) on 2 of ScNiBi(110), with [1-1-2] along [001], in 54.3 Å² and 183 atoms; the film is strained by +4.1% and +4.1% in the plane and −2.0% along its normal", "values": {"valence_offset_eV": -1.7, "conduction_offset_eV": -0.0, "work_of_separation_J_per_m2": 1.68, "shortest_distance_across_A": 1.98, "interface_dipole_eV": -0.84, "alignment": "between types I and II, as the two conduction edges are nearly level"}, "standard_errors": {"valence_offset_eV": 0.2, "conduction_offset_eV": 0.2, "interface_dipole_eV": 0.2}, "definitions": {"valence_offset_eV": "The film's valence edge less the substrate's.", "conduction_offset_eV": "The film's conduction edge less the substrate's.", "work_of_separation_J_per_m2": "The energy to part the interface into two relaxed slabs, with the film still strained.", "shortest_distance_across_A": "The shortest distance between an atom of the substrate and one of the film.", "interface_dipole_eV": "How far joining raises the film's levels against the substrate's, from where a common vacuum level puts them.", "standard_errors": "Rough allowances for tied endings, a field in a slab, charge in r²SCAN's bands or a semimetal's gap on the k-mesh. They aren't statistical, and leave out the method's own error."}, "search": ["the learned potential PET-MAD, with D3's dispersion, relaxed 32 placings, and has a work of separation of 1.85 J/m² for this one", "ScNiBi ends, before relaxing and in one cell of its face, in ScNiBi, ScNiBi at 2.2 Å", "LiZnN ends, before relaxing and in one cell of its face, in LiZnN, LiZnN at 1.7 Å"], "other_endings": [], "bonding": "shortest distance across 1.98 Å (N–Ni, the film's atom first); contacts within 1.17 times their covalent radii and 0.7 Å of both atoms' shortest: N–Ni 1.8 per nm² at 1.98 Å, N–Sc 3.7 per nm² at 2.04–2.11 Å, Zn–Ni 1.8 per nm² at 2.26 Å, Li–Ni 1.8 per nm² at 2.49 Å, Li–Bi 3.7 per nm² at 2.77–3.02 Å, Zn–Bi 1.8 per nm² at 2.80 Å", "structure": {"cell_A": [[0.0, 6.195, 0.0], [-8.761, 0.0, 0.0], [0.0, 0.0, 60.48]], "symbols": "Sc Ni Bi Sc Ni Bi Sc Ni Bi Sc Ni Bi Sc Ni Bi Sc Ni Bi Sc Ni Bi Sc Ni Bi Sc Ni Bi Sc Ni Bi Sc Ni Bi Sc Ni Bi Sc Ni Bi Sc Ni Bi Sc Ni Bi Sc Ni Bi Sc Ni Bi Sc Ni Bi Sc Ni Bi Sc Ni Bi Sc Ni Bi Sc Ni Bi Li Zn N Li Zn N Li Zn N Li Zn N Li Zn N Li Zn N Li Zn N Li Zn N Li Zn N Li Zn N Li Zn N Li Zn N Li Zn N Li Zn N Li Zn N Li Zn N Li Zn N Li Zn N Li Zn N Li Zn N Li Zn N Li Zn N Li Zn N Li Zn N Li Zn N Li Zn N Li Zn N Li Zn N Li Zn N Li Zn N Li Zn N Li Zn N Li Zn N Li Zn N Li Zn N Li Zn N Li Zn N Li Zn N Li Zn N", "substrate_atoms": 66, "positions_from_the_learned_potential_A": [[-4.38, 0.11, 8.1], [-2.19, 1.65, 8.17], [-8.76, 3.16, 7.79], [-2.19, 3.09, 10.12], [-4.38, 4.64, 10.16], [-2.19, 6.18, 10.2], [-4.38, 0.0, 12.36], [-2.19, 1.55, 12.37], [-4.38, 3.1, 12.35], [-2.19, 3.1, 14.53], [-4.38, 4.65, 14.53], [-2.19, 0.0, 14.53], [-0.0, 0.0, 16.73], [-2.19, 1.55, 16.73], [-4.38, 3.1, 16.73], [-2.19, 3.1, 18.92], [-0.0, 4.65, 18.92], [-2.19, 0.0, 18.92], [-4.38, 0.0, 21.11], [-2.19, 1.55, 21.11], [-0.0, 3.1, 21.11], [-2.19, 3.1, 23.3], [-4.38, 4.65, 23.3], [-2.19, 0.0, 23.3], [-4.39, 6.19, 25.51], [-2.19, 1.55, 25.46], [-4.38, 3.1, 25.47], [-2.17, 3.07, 27.66], [-4.4, 4.63, 27.66], [-2.21, 6.16, 27.66], [-4.4, 6.16, 30.2], [-2.18, 1.46, 29.73], [-4.37, 3.01, 29.81], [-0.0, 0.11, 8.1], [-6.57, 1.65, 8.17], [-4.38, 3.16, 7.79], [-6.57, 3.09, 10.12], [-8.76, 4.64, 10.16], [-6.57, 6.18, 10.2], [-8.76, 0.0, 12.36], [-6.57, 1.55, 12.37], [-8.76, 3.1, 12.35], [-6.57, 3.1, 14.53], [0.0, 4.65, 14.53], [-6.57, 0.0, 14.53], [-4.38, 0.0, 16.73], [-6.57, 1.55, 16.73], [0.0, 3.1, 16.73], [-6.57, 3.1, 18.92], [-4.38, 4.65, 18.92], [-6.57, 0.0, 18.92], [0.0, 0.0, 21.11], [-6.57, 1.55, 21.11], [-4.38, 3.1, 21.11], [-6.57, 3.1, 23.3], [0.0, 4.65, 23.3], [-6.57, 0.0, 23.3], [-8.75, 0.02, 25.49], [-6.56, 1.54, 25.48], [-8.76, 3.1, 25.46], [-6.55, 3.1, 27.65], [-8.75, 4.69, 27.56], [-6.57, 0.0, 27.72], [-8.73, 0.16, 30.03], [-6.58, 1.56, 29.84], [-8.71, 3.21, 29.73], [-2.43, 6.01, 52.69], [-6.67, 0.01, 52.25], [-7.6, 1.8, 52.38], [-8.34, 0.75, 50.74], [-6.86, 2.85, 50.84], [-7.58, 4.93, 50.86], [-5.37, 1.85, 49.13], [-0.99, 1.85, 49.1], [-7.57, 1.83, 49.1], [-8.3, 0.81, 47.44], [-1.0, 4.93, 47.44], [-1.73, 0.8, 47.44], [-8.3, 3.91, 45.76], [-6.84, 5.97, 45.76], [-7.57, 1.84, 45.76], [-8.3, 0.81, 44.08], [-1.0, 4.93, 44.08], [-7.57, 4.93, 44.08], [-2.46, 5.97, 42.39], [-6.84, 5.97, 42.39], [-7.57, 1.84, 42.39], [-8.3, 0.81, 40.71], [-1.0, 4.93, 40.71], [-7.57, 4.93, 40.71], [-8.3, 3.91, 39.02], [-1.0, 1.84, 39.02], [-7.57, 1.84, 39.02], [-8.3, 0.81, 37.34], [-6.84, 2.87, 37.34], [-1.73, 0.8, 37.34], [-8.4, 3.87, 35.69], [-6.93, 5.97, 35.58], [-7.57, 1.81, 35.61], [-8.48, 0.83, 33.32], [-1.15, 5.02, 34.12], [-7.57, 4.81, 33.92], [-8.69, 3.98, 32.36], [-6.63, 5.54, 32.29], [-7.49, 0.85, 31.49], [-5.35, 1.88, 52.69], [-0.83, 2.08, 52.25], [-1.76, 3.87, 52.38], [-2.5, 2.81, 50.74], [-1.02, 4.92, 50.84], [-1.73, 0.8, 50.86], [-8.29, 3.91, 49.13], [-3.91, 3.92, 49.1], [-1.73, 3.9, 49.1], [-2.46, 2.88, 47.44], [-3.92, 0.8, 47.44], [-4.65, 2.87, 47.44], [-2.46, 5.97, 45.76], [-1.0, 1.84, 45.76], [-1.73, 3.9, 45.76], [-2.46, 2.88, 44.08], [-3.92, 0.8, 44.08], [-1.73, 0.8, 44.08], [-5.38, 1.84, 42.39], [-1.0, 1.84, 42.39], [-1.73, 3.9, 42.39], [-2.46, 2.88, 40.71], [-3.92, 0.8, 40.71], [-1.73, 0.8, 40.71], [-2.46, 5.97, 39.02], [-3.92, 3.9, 39.02], [-1.73, 3.9, 39.02], [-2.46, 2.88, 37.34], [-1.0, 4.93, 37.34], [-4.65, 2.87, 37.34], [-2.55, 6.01, 35.71], [-0.94, 1.71, 35.61], [-1.75, 3.9, 35.73], [-2.39, 2.86, 34.12], [-3.9, 0.84, 33.88], [-1.78, 0.82, 33.94], [-2.35, 5.91, 32.2], [-1.74, 2.15, 31.88], [-1.88, 3.98, 32.59], [-8.27, 3.95, 52.69], [-3.75, 4.14, 52.25], [-4.68, 5.93, 52.38], [-5.42, 4.88, 50.74], [-3.94, 0.79, 50.84], [-4.66, 2.87, 50.86], [-2.45, 5.98, 49.13], [-6.83, 5.98, 49.1], [-4.65, 5.96, 49.1], [-5.38, 4.94, 47.44], [-6.84, 2.87, 47.44], [-7.57, 4.93, 47.44], [-5.38, 1.84, 45.76], [-3.92, 3.9, 45.76], [-4.65, 5.97, 45.76], [-5.38, 4.94, 44.08], [-6.84, 2.87, 44.08], [-4.65, 2.87, 44.08], [-8.3, 3.91, 42.39], [-3.92, 3.9, 42.39], [-4.65, 5.97, 42.39], [-5.38, 4.94, 40.71], [-6.84, 2.87, 40.71], [-4.65, 2.87, 40.71], [-5.38, 1.84, 39.02], [-6.84, 5.97, 39.02], [-4.65, 5.97, 39.02], [-5.38, 4.94, 37.34], [-3.92, 0.8, 37.34], [-7.57, 4.93, 37.34], [-5.34, 1.75, 35.67], [-3.91, 3.89, 35.71], [-4.65, 5.97, 35.65], [-5.24, 4.97, 34.08], [-6.73, 3.0, 34.22], [-4.72, 2.84, 33.95], [-5.67, 1.7, 32.18], [-3.87, 3.95, 32.38], [-4.61, 5.89, 32.28]], "relaxed_positions_A": [[-4.38, 0.11, 8.1], [-2.19, 1.65, 8.17], [-8.76, 3.16, 7.79], [-2.19, 3.09, 10.12], [-4.38, 4.64, 10.16], [-2.19, 6.18, 10.2], [-4.38, 0.0, 12.36], [-2.19, 1.55, 12.37], [-4.38, 3.1, 12.35], [-2.19, 3.1, 14.53], [-4.38, 4.65, 14.53], [-2.19, 0.0, 14.53], [0.0, 0.0, 16.73], [-2.19, 1.55, 16.73], [-4.38, 3.1, 16.73], [-2.19, 3.1, 18.92], [0.0, 4.65, 18.92], [-2.19, 0.0, 18.92], [-4.38, 0.0, 21.11], [-2.19, 1.55, 21.11], [0.0, 3.1, 21.11], [-2.19, 3.1, 23.3], [-4.38, 4.65, 23.3], [-2.19, 0.0, 23.3], [-4.39, 6.21, 25.51], [-2.2, 1.56, 25.46], [-4.39, 3.11, 25.47], [-2.21, 3.1, 27.65], [-4.41, 4.67, 27.67], [-2.21, 6.17, 27.67], [-4.38, 6.17, 30.24], [-2.23, 1.45, 29.76], [-4.39, 3.02, 29.8], [-0.0, 0.11, 8.1], [-6.57, 1.65, 8.17], [-4.38, 3.16, 7.79], [-6.57, 3.09, 10.12], [-8.76, 4.64, 10.16], [-6.57, 6.18, 10.2], [-8.76, 0.0, 12.36], [-6.57, 1.55, 12.37], [-8.76, 3.1, 12.35], [-6.57, 3.1, 14.53], [0.0, 4.65, 14.53], [-6.57, 0.0, 14.53], [-4.38, 0.0, 16.73], [-6.57, 1.55, 16.73], [0.0, 3.1, 16.73], [-6.57, 3.1, 18.92], [-4.38, 4.65, 18.92], [-6.57, 0.0, 18.92], [0.0, 0.0, 21.11], [-6.57, 1.55, 21.11], [-4.38, 3.1, 21.11], [-6.57, 3.1, 23.3], [0.0, 4.65, 23.3], [-6.57, 0.0, 23.3], [-8.76, 0.04, 25.49], [-6.57, 1.56, 25.48], [-8.76, 3.12, 25.47], [-6.56, 3.15, 27.64], [-8.75, 4.71, 27.58], [-6.57, 0.05, 27.72], [-8.74, 0.2, 30.06], [-6.61, 1.61, 29.93], [-8.76, 3.24, 29.71], [-2.43, 5.95, 52.74], [-6.67, -0.05, 52.31], [-7.6, 1.74, 52.43], [-8.34, 0.68, 50.79], [-6.86, 2.79, 50.89], [-7.58, 4.87, 50.91], [-5.37, 1.78, 49.18], [-0.99, 1.79, 49.16], [-7.57, 1.77, 49.16], [-8.3, 0.75, 47.5], [-1.0, 4.87, 47.5], [-1.73, 0.74, 47.5], [-8.3, 3.84, 45.81], [-6.84, 5.9, 45.81], [-7.57, 1.77, 45.81], [-8.3, 0.75, 44.13], [-1.0, 4.87, 44.13], [-7.57, 4.87, 44.13], [-2.46, 5.91, 42.44], [-6.84, 5.9, 42.44], [-7.57, 1.77, 42.44], [-8.3, 0.75, 40.76], [-1.0, 4.87, 40.76], [-7.57, 4.87, 40.76], [-8.3, 3.84, 39.08], [-1.0, 1.77, 39.08], [-7.57, 1.77, 39.08], [-8.3, 0.75, 37.39], [-6.84, 2.8, 37.39], [-1.73, 0.74, 37.39], [-8.4, 3.82, 35.71], [-6.92, 5.91, 35.62], [-7.56, 1.75, 35.67], [-8.54, 0.8, 33.31], [-1.17, 4.96, 34.17], [-7.53, 4.75, 33.97], [-8.66, 3.92, 32.4], [-6.62, 5.56, 32.35], [-7.49, 0.85, 31.53], [-5.35, 1.82, 52.74], [-0.83, 2.01, 52.31], [-1.76, 3.8, 52.43], [-2.5, 2.75, 50.79], [-1.01, 4.85, 50.89], [-1.73, 0.74, 50.91], [-8.29, 3.85, 49.18], [-3.91, 3.85, 49.16], [-1.73, 3.83, 49.16], [-2.46, 2.81, 47.5], [-3.92, 0.74, 47.5], [-4.65, 2.8, 47.5], [-2.46, 5.91, 45.81], [-1.0, 1.77, 45.81], [-1.73, 3.84, 45.81], [-2.46, 2.81, 44.13], [-3.92, 0.74, 44.13], [-1.73, 0.74, 44.13], [-5.38, 1.78, 42.44], [-1.0, 1.77, 42.44], [-1.73, 3.84, 42.44], [-2.46, 2.81, 40.76], [-3.92, 0.74, 40.76], [-1.73, 0.74, 40.76], [-2.46, 5.91, 39.08], [-3.92, 3.84, 39.08], [-1.73, 3.84, 39.08], [-2.46, 2.81, 37.39], [-1.0, 4.87, 37.39], [-4.65, 2.8, 37.39], [-2.56, 5.97, 35.76], [-0.93, 1.65, 35.66], [-1.75, 3.83, 35.79], [-2.36, 2.79, 34.14], [-3.86, 0.8, 33.89], [-1.77, 0.75, 34.04], [-2.28, 5.87, 32.2], [-1.75, 2.15, 31.86], [-1.85, 3.94, 32.62], [-8.27, 3.88, 52.74], [-3.75, 4.08, 52.31], [-4.68, 5.87, 52.43], [-5.42, 4.81, 50.79], [-3.94, 0.72, 50.89], [-4.66, 2.8, 50.91], [-2.45, 5.91, 49.18], [-6.83, 5.92, 49.16], [-4.65, 5.9, 49.16], [-5.38, 4.88, 47.5], [-6.84, 2.8, 47.5], [-7.57, 4.87, 47.5], [-5.38, 1.78, 45.81], [-3.92, 3.84, 45.81], [-4.65, 5.9, 45.81], [-5.38, 4.88, 44.13], [-6.84, 2.8, 44.13], [-4.65, 2.8, 44.13], [-8.3, 3.84, 42.44], [-3.92, 3.84, 42.44], [-4.65, 5.9, 42.44], [-5.38, 4.88, 40.76], [-6.84, 2.8, 40.76], [-4.65, 2.8, 40.76], [-5.38, 1.78, 39.08], [-6.84, 5.9, 39.08], [-4.65, 5.9, 39.08], [-5.38, 4.88, 37.39], [-3.92, 0.74, 37.39], [-7.57, 4.87, 37.39], [-5.31, 1.67, 35.71], [-3.9, 3.84, 35.75], [-4.65, 5.91, 35.71], [-5.21, 4.93, 34.1], [-6.7, 2.95, 34.29], [-4.69, 2.79, 33.99], [-5.64, 1.71, 32.22], [-3.84, 3.92, 32.39], [-4.6, 5.87, 32.32]], "largest_force_eV_per_A": 0.04}, "notes_on_the_results": {"warnings": ["In r²SCAN's narrower gaps the two crystals' bands overlap, so charge that passes between them may make the offsets too small.", "The joined cell has rearranged, moving an atom of N in LiZnN by 1.2 Å, and another search could end elsewhere.", "The crystals have begun to react or mix, and the values include that. These atoms have lost at least half of their shortest bonds to their own crystal, and are bonded to the other: 1 N of LiZnN (from Zn to Ni)."]}, "run_times": ["structure search with the learned potential PET-MAD and D3 (183 atoms): 512 s on 16 vCPUs (Intel Xeon).", "r²SCAN+rVV10 potentials and edges of a bulk crystal in our DFT code, 2 runs (3 atoms): 3 to 10 s each on 16 vCPUs (AMD EPYC).", "HSE06 band edges of a bulk crystal in our DFT code, 2 runs (3 atoms): 5 to 7 s each on 16 vCPUs (AMD EPYC).", "r²SCAN+rVV10 relaxation of a slab in our DFT code, 3 runs (66 to 183 atoms): 142 to 747 s each on 16 vCPUs (AMD EPYC, Intel Xeon).", "r²SCAN+rVV10 single point of a slab in our DFT code, 3 runs (66 to 183 atoms): 81 to 579 s each on 16 vCPUs (AMD EPYC, Intel Xeon)."]}